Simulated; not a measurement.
{"formula": "Ca2CrPt7P3", "space_group": "I-4m2", "property": "altermagnetism and spin splitting", "method": {"name": "r²SCAN", "program": "dft", "known_error": "Its classing of a given order agreed with a second analysis for all 137 antiferromagnets in our tests, so it is as sure as the calculated order and structure."}, "notes": ["The values leave out spin–orbit coupling.", "The remaining notes are on the crystal's structure and ground state.", "r²SCAN can give a metal moments that are too large, or that the real one lacks, and can choose the wrong order."], "structure": {"cell": {"a": 4.014, "c": 26.99}, "sites": [["Ca", "4e", 0, 0, 0.1659], ["Cr", "2a", 0, 0, 0], ["Pt", "2b", 0, 0, 0.5], ["Pt", "4e", 0, 0, 0.2932], ["Pt", "4f", 0, 0.5, 0.073], ["Pt", "4f", 0, 0.5, 0.5743], ["P", "2c", 0, 0.5, 0.25], ["P", "4e", 0, 0, 0.3776]], "relaxed_in": "r²SCAN", "starting_structure": "a guess, made by putting other elements into another crystal's structure, and relaxing or resizing it with learned potentials"}, "values": {"is_altermagnet": false, "largest_spin_moment_within_a_sphere_μB": 3.5}, "ground_state": {"method": "r²SCAN", "program": "dft", "energy_above_hull_meV_per_atom": 0, "magnetic_order": "antiferromagnetic"}, "notes_on_the_results": {"notes": ["In the calculated order, spins are parallel out to 12.69 Å, and opposed in all of the Cr–Cr pairs at 13.79 Å and in none at 14.47 Å. The real crystal's pattern can be another.", "It isn't an altermagnet, since a translation takes one spin's atoms to the other's, which makes the two spins' bands the same at every k-point. None of the orders that were searched is one."]}}